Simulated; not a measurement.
{"series": "Thermal ALD on η₂-CuAl(001) with AlH3(N(CH3)3)", "what_changes": "the metal's precursor", "about": "These values are gathered from the members' own records, and the series may have further members that aren't given here. A pair of members is compared in the methods that have both. The methods disagree on it if two put it in opposite orders, each by more than any stated margin, and it's otherwise too close to tell if one is within that margin. Signs are counted likewise. A percentage is null where the mean size is within the margin. Agreement between methods doesn't show that they're right.", "quantities": [{"quantity": "the lowest temperature at which the film grows, limited or not, in K", "methods_and_checks": ["Our own mean-field simulations of thermal ALD on one face of the film, every 25 °C from 50 to 650 °C, with rate constants from plane-wave DFT: rev-vdW-DF2's structures and vibrations, and each functional's single points. Doses are 10 Pa of the precursor for 2 s and 100 Pa of each co-reactant for 10 s. optB88-vdW is close kin to rev-vdW-DF2, and RPBE has no dispersion, which can give a molecule a false barrier to landing. The model has only the film's own surface and buries free carbon only where a quantity says so, so it can miss the decomposition that ends a real window. It assumes that by-products never return, so that an uphill cycle can run, that a dose of Si or B limits itself, and that just one layer of a compound film can react in a cycle, and mixes freely. It also assumes that H and a co-reactant's own species don't crowd the precursor's, though in DFT's layers they do. Many windows rest on that, so a note gives rev-vdW-DF2's value with shared crowding where it differs. Each cycle has its own list of steps, whose choice can change a carbon-bearing precursor's growth hundreds of times, and decide whether there is any. A full layer can jam, since a step's products need their whole size in it, which can give a false lack of growth. Growth can be very sensitive to those sizes: making one residue 7% smaller cut one cycle's a hundredfold, and giving fragments that differ only in H their own sizes, in place of one, moved some onsets by over 200 K, in several functionals alike. Growth counts as the film's where it's near its composition, the precursor doesn't go on depositing with its residues, and no one foreign solid stays favoured, with over one atom a nm² of its foreign elements on the face, through all the doses (in unlimited growth, the precursor's) of the last cycle, or of most of the last ones where they swing. One usually is after some dose, so a real film may be impure. Growth doesn't count as self-limited where a longer dose of the precursor, or of a co-reactant with Al or Zn, was found to raise the deposit steeply, to several layers. All four functionals put every checked deposition from a halide, a carbonyl or RuO4 too far uphill, by about half of its enthalpy's mean size, so a lack of growth, or etching, may be false even where they agree. This model missed our pass mark against published processes (70% of each outcome right, and temperatures within 50 K, better than guessing their median and 75% in order). So did an earlier version, whose cases guided its changes. It ran at its own doses, on flat faces, and is fitted to no case, but wasn't built blind to any. Growth counted, self-limited or not, at any temperature that the paper tried, unless one foreign solid stayed favoured. The figures are rev-vdW-DF2's. Its new cases are too few for a pass. Of 6 processes that grew the metal, it grew it in 3, but all of those are just old cases with one more dose. In 6 that grew an oxide or a nitride, it grew no metal, but nothing else either. For 7 precursors, its temperatures of decomposition were a mean 219 K from the published ones (42% of the absolute temperature; +162 K with its sign), or 120 K (23%; +40 K) if their carbon can become graphite, against 85 K for guessing their median. Many of the published ones are only upper bounds, and one is disputed. On the old cases, which are no test of the changes, it grew the metal in 19 of the 24 that did (RPBE in 4, and rev-vdW-DF2 in 2 if every adsorbate crowds every other), and wrongly in 3 of the 11 that didn't. It was off by 78 K (16%; +58 K) in 18 lowest reported temperatures of growth, against 47 K for guessing, and by 267 K (50%; +255 K) in 8 of decomposition, or 126 K (24%; +37 K) with graphite, against 86 K. Temperatures outside 50 to 650 °C count as those ends, and without graphite 9 of the 15 precursors didn't decompose below 650 °C. Most of the processes that grew the metal burn the ligands of Ru, Rh or Ir, and none confirms the model's growth from a chloride, or of a silicide or an aluminide. The model also missed our pass mark on published processes for Co, Cu, Ni, Pt, W and four nitrides, with no silicide or aluminide among them. They were listed beforehand, but the model was then changed after runs on closely related cycles, and a few weren't calculated. In rev-vdW-DF2 it grew the metal in 13 of 15 that did (7 if every adsorbate crowds every other, and 4 in RPBE), though two of those were only a Cu precursor's own decomposition. The count stayed at 13 until more of nitrogen's steps were added, which made it 14, but that came after these results had been seen, so the gain is no test. It grew the metal in just 2 of 12 more that had been set aside as poorer tests. It grew a conducting nitride in 2 of 10 that did, and only from 450 °C. Of 28 that gave an oxide, another nitride or nothing, it wrongly grew the conductor in 11 (4 with that crowding), and nothing in 14. With O₂ or O₃ as the only co-reactant, all 12 processes of Co, Cu, Ni and W really gave oxides, but it gave the metal in 7. It was off by a mean 122 K (23% of the absolute temperature; +89 K with its sign) in 11 lowest reported temperatures of growth, most of all on the nitrides, against 79 K for guessing their median. In 11 temperatures of decomposition, many only bounds and none on Cu or Ni, it was off by 264 K (51%; +264 K), or 135 K (26%; +84 K) with graphite, against 66 K. Those figures count as 650 °C the 2 that didn't grow below that, and the 7 that didn't decompose (1 with graphite)."], "members": [{"member": "Cu(P(CH3)3)(acac)", "note": "None up to 923 K in rev-vdW-DF2, r²SCAN+rVV10, optB88-vdW and RPBE. Any metal from the precursor by itself grows at this compound face's rates, though it would soon cover the face, so such growth may be false. The precursor's carbon has no sink in the model's main runs, so any that stays shuts the face, and limits the growth by assumption. A lack of deposition by the precursor alone, or a window's upper end, is therefore no sign that it's stable. In the other limit, if its carbon can also become graphite with no barrier, which may be too easy, the precursor alone still stops up to 650 °C in rev-vdW-DF2. Other residues, or fragments that don't reach bare C, can still shut the face, so that is no sign of stability either. At 75 °C in optB88-vdW the cycles don't settle, but swing, and their mean is given. Such swings need the model's uniform layer, and may not be real. Near or below the simulated amounts of O*, DFT's layers rebuild the face or react, so their saturation is unsure, and a real face may go on reacting."}, {"member": "Cu(P(CH3)3)Cp", "note": "None up to 923 K in RPBE. Perhaps lower in rev-vdW-DF2 and optB88-vdW. With shared crowding, 373 K. As the precursor lands, a ligand already lets go of much of its hold on the metal, so its binding includes that, and its first barriers aren't those of the whole molecule. Whether a search finds such a form is partly chance, and can make similar precursors' binding differ by over 2 eV. The precursor's carbon has no sink in the model's main runs, so any that stays shuts the face, and limits the growth by assumption. A lack of deposition by the precursor alone, or a window's upper end, is therefore no sign that it's stable. In the other limit, if its carbon can also become graphite with no barrier, which may be too easy, the precursor alone first goes on depositing at 475 °C in rev-vdW-DF2. Only bare C atoms and chains become graphite, so any other fragments can jam the face, and delay that by over 100 K. In rev-vdW-DF2 at 50 to 400 °C a dose converts or removes nearly all of the main solid in the one layer within reach, so with a deeper reach it might go on.", "rev-vdW-DF2": 323.0, "optB88-vdW": 323.0}, {"member": "Cu(acac)2", "note": "None up to 923 K in rev-vdW-DF2, r²SCAN+rVV10, optB88-vdW and RPBE. The cycles already deposit from 373 K in r²SCAN+rVV10 (solid Al2O3) and 323 K in optB88-vdW (solid Al2O3), and only the favouring of that solid keeps this from counting. How much of it would form wasn't calculated. Any metal from the precursor by itself grows at this compound face's rates, though it would soon cover the face, so such growth may be false. As the precursor lands, a ligand already lets go of much of its hold on the metal, so its binding includes that, and its first barriers aren't those of the whole molecule. Whether a search finds such a form is partly chance, and can make similar precursors' binding differ by over 2 eV. The precursor's carbon has no sink in the model's main runs, so any that stays shuts the face, and limits the growth by assumption. A lack of deposition by the precursor alone, or a window's upper end, is therefore no sign that it's stable. In the other limit, if its carbon can also become graphite with no barrier, which may be too easy, the precursor alone still stops up to 650 °C in rev-vdW-DF2. Other residues, or fragments that don't reach bare C, can still shut the face, so that is no sign of stability either. Near or below the simulated amounts of O*, DFT's layers rebuild the face or react, so their saturation is unsure, and a real face may go on reacting."}, {"member": "Cu(dmap)2", "note": "None up to 923 K in rev-vdW-DF2, r²SCAN+rVV10 and RPBE. Perhaps lower in optB88-vdW. How much of it would form wasn't calculated. Any metal from the precursor by itself grows at this compound face's rates, though it would soon cover the face, so such growth may be false. As the precursor lands, a ligand already lets go of much of its hold on the metal, so its binding includes that, and its first barriers aren't those of the whole molecule. Whether a search finds such a form is partly chance, and can make similar precursors' binding differ by over 2 eV. The precursor's carbon has no sink in the model's main runs, so any that stays shuts the face, and limits the growth by assumption. A lack of deposition by the precursor alone, or a window's upper end, is therefore no sign that it's stable. In the other limit, if its carbon can also become graphite with no barrier, which may be too easy, the precursor alone first goes on depositing at 175 °C in rev-vdW-DF2. Only bare C atoms and chains become graphite, so any other fragments can jam the face, and delay that by over 100 K. At 125 to 150 °C in RPBE the cycles don't settle, but swing, and their mean is given. Such swings need the model's uniform layer, and may not be real. In rev-vdW-DF2 at 250 to 400 °C a dose converts or removes nearly all of the main solid in the one layer within reach, so with a deeper reach it might go on. Near or below the simulated amounts of O*, DFT's layers rebuild the face or react, so their saturation is unsure, and a real face may go on reacting.", "optB88-vdW": 323.0}, {"member": "Cu(hfac)(cod)", "note": "None up to 923 K in rev-vdW-DF2, r²SCAN+rVV10, optB88-vdW and RPBE. As the precursor lands, a ligand already lets go of much of its hold on the metal, so its binding includes that, and its first barriers aren't those of the whole molecule. Whether a search finds such a form is partly chance, and can make similar precursors' binding differ by over 2 eV. The precursor's carbon has no sink in the model's main runs, so any that stays shuts the face, and limits the growth by assumption. A lack of deposition by the precursor alone, or a window's upper end, is therefore no sign that it's stable. In the other limit, if its carbon can also become graphite with no barrier, which may be too easy, the precursor alone still stops up to 650 °C in rev-vdW-DF2. Other residues, or fragments that don't reach bare C, can still shut the face, so that is no sign of stability either. No calculated solid limits how fast AlH3 can leave, so that volatility is assumed. Near or below the simulated amounts of F* and O*, DFT's layers rebuild the face or react, so their saturation is unsure, and a real face may go on reacting."}, {"member": "Cu(hfac)(vtms)", "note": "None up to 923 K in rev-vdW-DF2, r²SCAN+rVV10, optB88-vdW and RPBE. As the precursor lands, a ligand already lets go of much of its hold on the metal, so its binding includes that, and its first barriers aren't those of the whole molecule. Whether a search finds such a form is partly chance, and can make similar precursors' binding differ by over 2 eV. The precursor's carbon has no sink in the model's main runs, so any that stays shuts the face, and limits the growth by assumption. A lack of deposition by the precursor alone, or a window's upper end, is therefore no sign that it's stable. In the other limit, if its carbon can also become graphite with no barrier, which may be too easy, the precursor alone still stops up to 650 °C in rev-vdW-DF2. Other residues, or fragments that don't reach bare C, can still shut the face, so that is no sign of stability either. No calculated solid limits how fast AlH3 can leave, so that volatility is assumed. Near or below the simulated amounts of F* and O*, DFT's layers rebuild the face or react, so their saturation is unsure, and a real face may go on reacting."}, {"member": "Cu(hfac)2", "note": "None up to 923 K in rev-vdW-DF2, r²SCAN+rVV10, optB88-vdW and RPBE. As the precursor lands, a ligand already lets go of much of its hold on the metal, so its binding includes that, and its first barriers aren't those of the whole molecule. Whether a search finds such a form is partly chance, and can make similar precursors' binding differ by over 2 eV. The precursor's carbon has no sink in the model's main runs, so any that stays shuts the face, and limits the growth by assumption. A lack of deposition by the precursor alone, or a window's upper end, is therefore no sign that it's stable. In the other limit, if its carbon can also become graphite with no barrier, which may be too easy, the precursor alone still stops up to 650 °C in rev-vdW-DF2. Other residues, or fragments that don't reach bare C, can still shut the face, so that is no sign of stability either. No calculated solid limits how fast AlH3 can leave, so that volatility is assumed. Near or below the simulated amounts of F* and O*, DFT's layers rebuild the face or react, so their saturation is unsure, and a real face may go on reacting."}, {"member": "[Cu(Me-amd)]2", "note": "None up to 923 K in rev-vdW-DF2, r²SCAN+rVV10 and RPBE. Perhaps lower in optB88-vdW. In rev-vdW-DF2 it may lie at a temperature above 673 K whose equations couldn't be integrated. How much of it would form wasn't calculated. Any metal from the precursor by itself grows at this compound face's rates, though it would soon cover the face, so such growth may be false. As the precursor lands, a ligand already lets go of much of its hold on the metal, so its binding includes that, and its first barriers aren't those of the whole molecule. Whether a search finds such a form is partly chance, and can make similar precursors' binding differ by over 2 eV. The precursor's carbon has no sink in the model's main runs, so any that stays shuts the face, and limits the growth by assumption. A lack of deposition by the precursor alone, or a window's upper end, is therefore no sign that it's stable. In the other limit, if its carbon can also become graphite with no barrier, which may be too easy, the precursor alone first goes on depositing at 225 °C in rev-vdW-DF2. Only bare C atoms and chains become graphite, so any other fragments can jam the face, and delay that by over 100 K. In rev-vdW-DF2 at 350 to 400 °C a dose converts or removes nearly all of the main solid in the one layer within reach, so with a deeper reach it might go on.", "optB88-vdW": 323.0}, {"member": "[Cu(iPr-amd)]2", "note": "None up to 923 K in rev-vdW-DF2, r²SCAN+rVV10 and RPBE. Perhaps lower in optB88-vdW. Any metal from the precursor by itself grows at this compound face's rates, though it would soon cover the face, so such growth may be false. As the precursor lands, a ligand already lets go of much of its hold on the metal, so its binding includes that, and its first barriers aren't those of the whole molecule. Whether a search finds such a form is partly chance, and can make similar precursors' binding differ by over 2 eV. The precursor's carbon has no sink in the model's main runs, so any that stays shuts the face, and limits the growth by assumption. A lack of deposition by the precursor alone, or a window's upper end, is therefore no sign that it's stable. In the other limit, if its carbon can also become graphite with no barrier, which may be too easy, the precursor alone first goes on depositing at 525 °C in rev-vdW-DF2. Only bare C atoms and chains become graphite, so any other fragments can jam the face, and delay that by over 100 K. In rev-vdW-DF2 at 400 °C a dose converts or removes nearly all of the main solid in the one layer within reach, so with a deeper reach it might go on.", "optB88-vdW": 323.0}, {"member": "[CuCl]3", "note": "Perhaps lower in RPBE. With shared crowding, none. For this halide the functionals may err downhill. rev-vdW-DF2's enthalpy of 1/4 [CuCl]4(g) → Cu(s) + 1/2 Cl2(g) at 25 °C is 0.72 eV, 28% under ωB97M-V's 1.00 (which uses the metal's measured sublimation), and optB88-vdW's is near it. So their growth, above all by the precursor alone, may be false or begin too cold. Any metal from the precursor by itself grows at this compound face's rates, though it would soon cover the face, so such growth may be false. AlCl3 leaves as fast as its vapour pressure in the model allows at 50 to 100 °C in optB88-vdW. That rate is an upper bound, and the pressure can be several powers of ten off, so any etching, onset or end of growth there is unsure. In rev-vdW-DF2 CuCl's dose is over 10,000 times its vapour pressure at 50 °C, so it would probably just condense there. The model doesn't let it, so any growth there may be false. In rev-vdW-DF2 at 50 to 400 °C a dose converts or removes nearly all of the main solid in the one layer within reach, so with a deeper reach it might go on. Near or below the simulated amounts of Cl*, DFT's layers rebuild the face or react, so their saturation is unsure, and a real face may go on reacting.", "rev-vdW-DF2": 348.0, "optB88-vdW": 348.0, "RPBE": 323.0}, {"member": "[CuI]3", "note": "None up to 923 K in rev-vdW-DF2 and optB88-vdW. Perhaps lower in RPBE. For this halide the functionals may err downhill. rev-vdW-DF2's enthalpy of 1/4 [CuI]4(g) → Cu(s) + 1/2 I2(g) at 25 °C is 0.16 eV, 62% under ωB97M-V's 0.42 (which uses the metal's measured sublimation), and optB88-vdW's is near it. So their growth, above all by the precursor alone, may be false or begin too cold. Any metal from the precursor by itself grows at this compound face's rates, though it would soon cover the face, so such growth may be false. AlI3 leaves as fast as its vapour pressure in the model allows at 50 to 100 °C in optB88-vdW. That rate is an upper bound, and the pressure can be several powers of ten off, so any etching, onset or end of growth there is unsure. In rev-vdW-DF2 CuI's dose is over 10,000 times its vapour pressure at 50 to 175 °C, so it would probably just condense there. The model doesn't let it, so any growth there may be false. At 75 °C in rev-vdW-DF2 the cycles don't settle, but swing, and their mean is given. Such swings need the model's uniform layer, and may not be real. In rev-vdW-DF2 at 50 to 200 °C a dose converts or removes nearly all of the main solid in the one layer within reach, so with a deeper reach it might go on.", "RPBE": 323.0}]}, {"quantity": "the lowest temperature at which the precursor by itself goes on depositing its metal, or a carbide, nitride, oxide or phosphide of it, in K", "methods_and_checks": ["Our own mean-field simulations of thermal ALD on one face of the film, every 25 °C from 50 to 650 °C, with rate constants from plane-wave DFT: rev-vdW-DF2's structures and vibrations, and each functional's single points. Doses are 10 Pa of the precursor for 2 s and 100 Pa of each co-reactant for 10 s. optB88-vdW is close kin to rev-vdW-DF2, and RPBE has no dispersion, which can give a molecule a false barrier to landing. The model has only the film's own surface and buries free carbon only where a quantity says so, so it can miss the decomposition that ends a real window. It assumes that by-products never return, so that an uphill cycle can run, that a dose of Si or B limits itself, and that just one layer of a compound film can react in a cycle, and mixes freely. It also assumes that H and a co-reactant's own species don't crowd the precursor's, though in DFT's layers they do. Many windows rest on that, so a note gives rev-vdW-DF2's value with shared crowding where it differs. Each cycle has its own list of steps, whose choice can change a carbon-bearing precursor's growth hundreds of times, and decide whether there is any. A full layer can jam, since a step's products need their whole size in it, which can give a false lack of growth. Growth can be very sensitive to those sizes: making one residue 7% smaller cut one cycle's a hundredfold, and giving fragments that differ only in H their own sizes, in place of one, moved some onsets by over 200 K, in several functionals alike. Growth counts as the film's where it's near its composition, the precursor doesn't go on depositing with its residues, and no one foreign solid stays favoured, with over one atom a nm² of its foreign elements on the face, through all the doses (in unlimited growth, the precursor's) of the last cycle, or of most of the last ones where they swing. One usually is after some dose, so a real film may be impure. Growth doesn't count as self-limited where a longer dose of the precursor, or of a co-reactant with Al or Zn, was found to raise the deposit steeply, to several layers. All four functionals put every checked deposition from a halide, a carbonyl or RuO4 too far uphill, by about half of its enthalpy's mean size, so a lack of growth, or etching, may be false even where they agree. This model missed our pass mark against published processes (70% of each outcome right, and temperatures within 50 K, better than guessing their median and 75% in order). So did an earlier version, whose cases guided its changes. It ran at its own doses, on flat faces, and is fitted to no case, but wasn't built blind to any. Growth counted, self-limited or not, at any temperature that the paper tried, unless one foreign solid stayed favoured. The figures are rev-vdW-DF2's. Its new cases are too few for a pass. Of 6 processes that grew the metal, it grew it in 3, but all of those are just old cases with one more dose. In 6 that grew an oxide or a nitride, it grew no metal, but nothing else either. For 7 precursors, its temperatures of decomposition were a mean 219 K from the published ones (42% of the absolute temperature; +162 K with its sign), or 120 K (23%; +40 K) if their carbon can become graphite, against 85 K for guessing their median. Many of the published ones are only upper bounds, and one is disputed. On the old cases, which are no test of the changes, it grew the metal in 19 of the 24 that did (RPBE in 4, and rev-vdW-DF2 in 2 if every adsorbate crowds every other), and wrongly in 3 of the 11 that didn't. It was off by 78 K (16%; +58 K) in 18 lowest reported temperatures of growth, against 47 K for guessing, and by 267 K (50%; +255 K) in 8 of decomposition, or 126 K (24%; +37 K) with graphite, against 86 K. Temperatures outside 50 to 650 °C count as those ends, and without graphite 9 of the 15 precursors didn't decompose below 650 °C. Most of the processes that grew the metal burn the ligands of Ru, Rh or Ir, and none confirms the model's growth from a chloride, or of a silicide or an aluminide. The model also missed our pass mark on published processes for Co, Cu, Ni, Pt, W and four nitrides, with no silicide or aluminide among them. They were listed beforehand, but the model was then changed after runs on closely related cycles, and a few weren't calculated. In rev-vdW-DF2 it grew the metal in 13 of 15 that did (7 if every adsorbate crowds every other, and 4 in RPBE), though two of those were only a Cu precursor's own decomposition. The count stayed at 13 until more of nitrogen's steps were added, which made it 14, but that came after these results had been seen, so the gain is no test. It grew the metal in just 2 of 12 more that had been set aside as poorer tests. It grew a conducting nitride in 2 of 10 that did, and only from 450 °C. Of 28 that gave an oxide, another nitride or nothing, it wrongly grew the conductor in 11 (4 with that crowding), and nothing in 14. With O₂ or O₃ as the only co-reactant, all 12 processes of Co, Cu, Ni and W really gave oxides, but it gave the metal in 7. It was off by a mean 122 K (23% of the absolute temperature; +89 K with its sign) in 11 lowest reported temperatures of growth, most of all on the nitrides, against 79 K for guessing their median. In 11 temperatures of decomposition, many only bounds and none on Cu or Ni, it was off by 264 K (51%; +264 K), or 135 K (26%; +84 K) with graphite, against 66 K. Those figures count as 650 °C the 2 that didn't grow below that, and the 7 that didn't decompose (1 with graphite)."], "members": [{"member": "Cu(P(CH3)3)(acac)", "note": "No temperature can be given in rev-vdW-DF2, r²SCAN+rVV10 and optB88-vdW. Any metal from the precursor by itself grows at this compound face's rates, though it would soon cover the face, so such growth may be false. The precursor's carbon has no sink in the model's main runs, so any that stays shuts the face, and limits the growth by assumption. A lack of deposition by the precursor alone, or a window's upper end, is therefore no sign that it's stable. In the other limit, if its carbon can also become graphite with no barrier, which may be too easy, the precursor alone still stops up to 650 °C in rev-vdW-DF2. Other residues, or fragments that don't reach bare C, can still shut the face, so that is no sign of stability either. Near or below the simulated amounts of O*, DFT's layers rebuild the face or react, so their saturation is unsure, and a real face may go on reacting.", "RPBE": 898.0}, {"member": "Cu(P(CH3)3)Cp", "note": "No temperature can be given in rev-vdW-DF2, r²SCAN+rVV10, optB88-vdW and RPBE. As the precursor lands, a ligand already lets go of much of its hold on the metal, so its binding includes that, and its first barriers aren't those of the whole molecule. Whether a search finds such a form is partly chance, and can make similar precursors' binding differ by over 2 eV. The precursor's carbon has no sink in the model's main runs, so any that stays shuts the face, and limits the growth by assumption. A lack of deposition by the precursor alone, or a window's upper end, is therefore no sign that it's stable. In the other limit, if its carbon can also become graphite with no barrier, which may be too easy, the precursor alone first goes on depositing at 475 °C in rev-vdW-DF2. Only bare C atoms and chains become graphite, so any other fragments can jam the face, and delay that by over 100 K."}, {"member": "Cu(acac)2", "note": "No temperature can be given in rev-vdW-DF2, r²SCAN+rVV10 and optB88-vdW. Any metal from the precursor by itself grows at this compound face's rates, though it would soon cover the face, so such growth may be false. As the precursor lands, a ligand already lets go of much of its hold on the metal, so its binding includes that, and its first barriers aren't those of the whole molecule. Whether a search finds such a form is partly chance, and can make similar precursors' binding differ by over 2 eV. The precursor's carbon has no sink in the model's main runs, so any that stays shuts the face, and limits the growth by assumption. A lack of deposition by the precursor alone, or a window's upper end, is therefore no sign that it's stable. In the other limit, if its carbon can also become graphite with no barrier, which may be too easy, the precursor alone still stops up to 650 °C in rev-vdW-DF2. Other residues, or fragments that don't reach bare C, can still shut the face, so that is no sign of stability either. Near or below the simulated amounts of O*, DFT's layers rebuild the face or react, so their saturation is unsure, and a real face may go on reacting.", "RPBE": 923.0}, {"member": "Cu(dmap)2", "note": "With shared crowding, 548 K. Any metal from the precursor by itself grows at this compound face's rates, though it would soon cover the face, so such growth may be false. As the precursor lands, a ligand already lets go of much of its hold on the metal, so its binding includes that, and its first barriers aren't those of the whole molecule. Whether a search finds such a form is partly chance, and can make similar precursors' binding differ by over 2 eV. The precursor's carbon has no sink in the model's main runs, so any that stays shuts the face, and limits the growth by assumption. A lack of deposition by the precursor alone, or a window's upper end, is therefore no sign that it's stable. In the other limit, if its carbon can also become graphite with no barrier, which may be too easy, the precursor alone first goes on depositing at 175 °C in rev-vdW-DF2. Only bare C atoms and chains become graphite, so any other fragments can jam the face, and delay that by over 100 K. Near or below the simulated amounts of O*, DFT's layers rebuild the face or react, so their saturation is unsure, and a real face may go on reacting.", "rev-vdW-DF2": 448.0, "r²SCAN+rVV10": 473.0, "optB88-vdW": 473.0, "RPBE": 473.0}, {"member": "Cu(hfac)(cod)", "note": "No temperature can be given in rev-vdW-DF2, r²SCAN+rVV10, optB88-vdW and RPBE. As the precursor lands, a ligand already lets go of much of its hold on the metal, so its binding includes that, and its first barriers aren't those of the whole molecule. Whether a search finds such a form is partly chance, and can make similar precursors' binding differ by over 2 eV. The precursor's carbon has no sink in the model's main runs, so any that stays shuts the face, and limits the growth by assumption. A lack of deposition by the precursor alone, or a window's upper end, is therefore no sign that it's stable. In the other limit, if its carbon can also become graphite with no barrier, which may be too easy, the precursor alone still stops up to 650 °C in rev-vdW-DF2. Other residues, or fragments that don't reach bare C, can still shut the face, so that is no sign of stability either. Near or below the simulated amounts of F* and O*, DFT's layers rebuild the face or react, so their saturation is unsure, and a real face may go on reacting."}, {"member": "Cu(hfac)(vtms)", "note": "No temperature can be given in rev-vdW-DF2, r²SCAN+rVV10, optB88-vdW and RPBE. As the precursor lands, a ligand already lets go of much of its hold on the metal, so its binding includes that, and its first barriers aren't those of the whole molecule. Whether a search finds such a form is partly chance, and can make similar precursors' binding differ by over 2 eV. The precursor's carbon has no sink in the model's main runs, so any that stays shuts the face, and limits the growth by assumption. A lack of deposition by the precursor alone, or a window's upper end, is therefore no sign that it's stable. In the other limit, if its carbon can also become graphite with no barrier, which may be too easy, the precursor alone still stops up to 650 °C in rev-vdW-DF2. Other residues, or fragments that don't reach bare C, can still shut the face, so that is no sign of stability either. Near or below the simulated amounts of F* and O*, DFT's layers rebuild the face or react, so their saturation is unsure, and a real face may go on reacting."}, {"member": "Cu(hfac)2", "note": "No temperature can be given in rev-vdW-DF2, r²SCAN+rVV10, optB88-vdW and RPBE. As the precursor lands, a ligand already lets go of much of its hold on the metal, so its binding includes that, and its first barriers aren't those of the whole molecule. Whether a search finds such a form is partly chance, and can make similar precursors' binding differ by over 2 eV. The precursor's carbon has no sink in the model's main runs, so any that stays shuts the face, and limits the growth by assumption. A lack of deposition by the precursor alone, or a window's upper end, is therefore no sign that it's stable. In the other limit, if its carbon can also become graphite with no barrier, which may be too easy, the precursor alone still stops up to 650 °C in rev-vdW-DF2. Other residues, or fragments that don't reach bare C, can still shut the face, so that is no sign of stability either. Near or below the simulated amounts of F* and O*, DFT's layers rebuild the face or react, so their saturation is unsure, and a real face may go on reacting."}, {"member": "[Cu(Me-amd)]2", "note": "Any metal from the precursor by itself grows at this compound face's rates, though it would soon cover the face, so such growth may be false. As the precursor lands, a ligand already lets go of much of its hold on the metal, so its binding includes that, and its first barriers aren't those of the whole molecule. Whether a search finds such a form is partly chance, and can make similar precursors' binding differ by over 2 eV. The precursor's carbon has no sink in the model's main runs, so any that stays shuts the face, and limits the growth by assumption. A lack of deposition by the precursor alone, or a window's upper end, is therefore no sign that it's stable. In the other limit, if its carbon can also become graphite with no barrier, which may be too easy, the precursor alone first goes on depositing at 225 °C in rev-vdW-DF2. Only bare C atoms and chains become graphite, so any other fragments can jam the face, and delay that by over 100 K.", "rev-vdW-DF2": 498.0, "r²SCAN+rVV10": 548.0, "optB88-vdW": 498.0, "RPBE": 523.0}, {"member": "[Cu(iPr-amd)]2", "note": "Any metal from the precursor by itself grows at this compound face's rates, though it would soon cover the face, so such growth may be false. As the precursor lands, a ligand already lets go of much of its hold on the metal, so its binding includes that, and its first barriers aren't those of the whole molecule. Whether a search finds such a form is partly chance, and can make similar precursors' binding differ by over 2 eV. The precursor's carbon has no sink in the model's main runs, so any that stays shuts the face, and limits the growth by assumption. A lack of deposition by the precursor alone, or a window's upper end, is therefore no sign that it's stable. In the other limit, if its carbon can also become graphite with no barrier, which may be too easy, the precursor alone first goes on depositing at 525 °C in rev-vdW-DF2. Only bare C atoms and chains become graphite, so any other fragments can jam the face, and delay that by over 100 K.", "rev-vdW-DF2": 823.0, "r²SCAN+rVV10": 823.0, "optB88-vdW": 848.0, "RPBE": 723.0}, {"member": "[CuCl]3", "note": "None up to 923 K in RPBE. For this halide the functionals may err downhill. rev-vdW-DF2's enthalpy of 1/4 [CuCl]4(g) → Cu(s) + 1/2 Cl2(g) at 25 °C is 0.72 eV, 28% under ωB97M-V's 1.00 (which uses the metal's measured sublimation), and optB88-vdW's is near it. So their growth, above all by the precursor alone, may be false or begin too cold. Any metal from the precursor by itself grows at this compound face's rates, though it would soon cover the face, so such growth may be false. In rev-vdW-DF2 CuCl's dose is over 10,000 times its vapour pressure at 50 °C, so it would probably just condense there. The model doesn't let it, so any growth there may be false. Near or below the simulated amounts of Cl*, DFT's layers rebuild the face or react, so their saturation is unsure, and a real face may go on reacting.", "rev-vdW-DF2": 748.0, "r²SCAN+rVV10": 798.0, "optB88-vdW": 798.0}, {"member": "[CuI]3", "note": "For this halide the functionals may err downhill. rev-vdW-DF2's enthalpy of 1/4 [CuI]4(g) → Cu(s) + 1/2 I2(g) at 25 °C is 0.16 eV, 62% under ωB97M-V's 0.42 (which uses the metal's measured sublimation), and optB88-vdW's is near it. So their growth, above all by the precursor alone, may be false or begin too cold. Any metal from the precursor by itself grows at this compound face's rates, though it would soon cover the face, so such growth may be false. In rev-vdW-DF2 CuI's dose is over 10,000 times its vapour pressure at 50 to 175 °C, so it would probably just condense there. The model doesn't let it, so any growth there may be false.", "rev-vdW-DF2": 348.0, "optB88-vdW": 373.0, "RPBE": 498.0}]}, {"quantity": "the lowest temperature at which one dose of the precursor by itself leaves a C atom a nm² in broken ligands, in K", "methods_and_checks": ["Our own mean-field simulations of thermal ALD on one face of the film, every 25 °C from 50 to 650 °C, with rate constants from plane-wave DFT: rev-vdW-DF2's structures and vibrations, and each functional's single points. Doses are 10 Pa of the precursor for 2 s and 100 Pa of each co-reactant for 10 s. optB88-vdW is close kin to rev-vdW-DF2, and RPBE has no dispersion, which can give a molecule a false barrier to landing. The model has only the film's own surface and buries free carbon only where a quantity says so, so it can miss the decomposition that ends a real window. It assumes that by-products never return, so that an uphill cycle can run, that a dose of Si or B limits itself, and that just one layer of a compound film can react in a cycle, and mixes freely. It also assumes that H and a co-reactant's own species don't crowd the precursor's, though in DFT's layers they do. Many windows rest on that, so a note gives rev-vdW-DF2's value with shared crowding where it differs. Each cycle has its own list of steps, whose choice can change a carbon-bearing precursor's growth hundreds of times, and decide whether there is any. A full layer can jam, since a step's products need their whole size in it, which can give a false lack of growth. Growth can be very sensitive to those sizes: making one residue 7% smaller cut one cycle's a hundredfold, and giving fragments that differ only in H their own sizes, in place of one, moved some onsets by over 200 K, in several functionals alike. Growth counts as the film's where it's near its composition, the precursor doesn't go on depositing with its residues, and no one foreign solid stays favoured, with over one atom a nm² of its foreign elements on the face, through all the doses (in unlimited growth, the precursor's) of the last cycle, or of most of the last ones where they swing. One usually is after some dose, so a real film may be impure. Growth doesn't count as self-limited where a longer dose of the precursor, or of a co-reactant with Al or Zn, was found to raise the deposit steeply, to several layers. All four functionals put every checked deposition from a halide, a carbonyl or RuO4 too far uphill, by about half of its enthalpy's mean size, so a lack of growth, or etching, may be false even where they agree. This model missed our pass mark against published processes (70% of each outcome right, and temperatures within 50 K, better than guessing their median and 75% in order). So did an earlier version, whose cases guided its changes. It ran at its own doses, on flat faces, and is fitted to no case, but wasn't built blind to any. Growth counted, self-limited or not, at any temperature that the paper tried, unless one foreign solid stayed favoured. The figures are rev-vdW-DF2's. Its new cases are too few for a pass. Of 6 processes that grew the metal, it grew it in 3, but all of those are just old cases with one more dose. In 6 that grew an oxide or a nitride, it grew no metal, but nothing else either. For 7 precursors, its temperatures of decomposition were a mean 219 K from the published ones (42% of the absolute temperature; +162 K with its sign), or 120 K (23%; +40 K) if their carbon can become graphite, against 85 K for guessing their median. Many of the published ones are only upper bounds, and one is disputed. On the old cases, which are no test of the changes, it grew the metal in 19 of the 24 that did (RPBE in 4, and rev-vdW-DF2 in 2 if every adsorbate crowds every other), and wrongly in 3 of the 11 that didn't. It was off by 78 K (16%; +58 K) in 18 lowest reported temperatures of growth, against 47 K for guessing, and by 267 K (50%; +255 K) in 8 of decomposition, or 126 K (24%; +37 K) with graphite, against 86 K. Temperatures outside 50 to 650 °C count as those ends, and without graphite 9 of the 15 precursors didn't decompose below 650 °C. Most of the processes that grew the metal burn the ligands of Ru, Rh or Ir, and none confirms the model's growth from a chloride, or of a silicide or an aluminide. The model also missed our pass mark on published processes for Co, Cu, Ni, Pt, W and four nitrides, with no silicide or aluminide among them. They were listed beforehand, but the model was then changed after runs on closely related cycles, and a few weren't calculated. In rev-vdW-DF2 it grew the metal in 13 of 15 that did (7 if every adsorbate crowds every other, and 4 in RPBE), though two of those were only a Cu precursor's own decomposition. The count stayed at 13 until more of nitrogen's steps were added, which made it 14, but that came after these results had been seen, so the gain is no test. It grew the metal in just 2 of 12 more that had been set aside as poorer tests. It grew a conducting nitride in 2 of 10 that did, and only from 450 °C. Of 28 that gave an oxide, another nitride or nothing, it wrongly grew the conductor in 11 (4 with that crowding), and nothing in 14. With O₂ or O₃ as the only co-reactant, all 12 processes of Co, Cu, Ni and W really gave oxides, but it gave the metal in 7. It was off by a mean 122 K (23% of the absolute temperature; +89 K with its sign) in 11 lowest reported temperatures of growth, most of all on the nitrides, against 79 K for guessing their median. In 11 temperatures of decomposition, many only bounds and none on Cu or Ni, it was off by 264 K (51%; +264 K), or 135 K (26%; +84 K) with graphite, against 66 K. Those figures count as 650 °C the 2 that didn't grow below that, and the 7 that didn't decompose (1 with graphite)."], "members": [{"member": "Cu(P(CH3)3)(acac)", "note": "Perhaps lower in rev-vdW-DF2, r²SCAN+rVV10, optB88-vdW and RPBE. Any metal from the precursor by itself grows at this compound face's rates, though it would soon cover the face, so such growth may be false. The precursor's carbon has no sink in the model's main runs, so any that stays shuts the face, and limits the growth by assumption. A lack of deposition by the precursor alone, or a window's upper end, is therefore no sign that it's stable. In the other limit, if its carbon can also become graphite with no barrier, which may be too easy, the precursor alone still stops up to 650 °C in rev-vdW-DF2. Other residues, or fragments that don't reach bare C, can still shut the face, so that is no sign of stability either. Near or below the simulated amounts of O*, DFT's layers rebuild the face or react, so their saturation is unsure, and a real face may go on reacting.", "rev-vdW-DF2": 323.0, "r²SCAN+rVV10": 323.0, "optB88-vdW": 323.0, "RPBE": 323.0}, {"member": "Cu(P(CH3)3)Cp", "note": "With shared crowding, 498 K. As the precursor lands, a ligand already lets go of much of its hold on the metal, so its binding includes that, and its first barriers aren't those of the whole molecule. Whether a search finds such a form is partly chance, and can make similar precursors' binding differ by over 2 eV. The precursor's carbon has no sink in the model's main runs, so any that stays shuts the face, and limits the growth by assumption. A lack of deposition by the precursor alone, or a window's upper end, is therefore no sign that it's stable. In the other limit, if its carbon can also become graphite with no barrier, which may be too easy, the precursor alone first goes on depositing at 475 °C in rev-vdW-DF2. Only bare C atoms and chains become graphite, so any other fragments can jam the face, and delay that by over 100 K.", "rev-vdW-DF2": 448.0, "r²SCAN+rVV10": 473.0, "optB88-vdW": 448.0, "RPBE": 448.0}, {"member": "Cu(acac)2", "note": "Perhaps lower in rev-vdW-DF2, r²SCAN+rVV10, optB88-vdW and RPBE. Any metal from the precursor by itself grows at this compound face's rates, though it would soon cover the face, so such growth may be false. As the precursor lands, a ligand already lets go of much of its hold on the metal, so its binding includes that, and its first barriers aren't those of the whole molecule. Whether a search finds such a form is partly chance, and can make similar precursors' binding differ by over 2 eV. The precursor's carbon has no sink in the model's main runs, so any that stays shuts the face, and limits the growth by assumption. A lack of deposition by the precursor alone, or a window's upper end, is therefore no sign that it's stable. In the other limit, if its carbon can also become graphite with no barrier, which may be too easy, the precursor alone still stops up to 650 °C in rev-vdW-DF2. Other residues, or fragments that don't reach bare C, can still shut the face, so that is no sign of stability either. Near or below the simulated amounts of O*, DFT's layers rebuild the face or react, so their saturation is unsure, and a real face may go on reacting.", "rev-vdW-DF2": 323.0, "r²SCAN+rVV10": 323.0, "optB88-vdW": 323.0, "RPBE": 323.0}, {"member": "Cu(dmap)2", "note": "None up to 923 K in RPBE. With shared crowding, 573 K. Any metal from the precursor by itself grows at this compound face's rates, though it would soon cover the face, so such growth may be false. As the precursor lands, a ligand already lets go of much of its hold on the metal, so its binding includes that, and its first barriers aren't those of the whole molecule. Whether a search finds such a form is partly chance, and can make similar precursors' binding differ by over 2 eV. The precursor's carbon has no sink in the model's main runs, so any that stays shuts the face, and limits the growth by assumption. A lack of deposition by the precursor alone, or a window's upper end, is therefore no sign that it's stable. In the other limit, if its carbon can also become graphite with no barrier, which may be too easy, the precursor alone first goes on depositing at 175 °C in rev-vdW-DF2. Only bare C atoms and chains become graphite, so any other fragments can jam the face, and delay that by over 100 K. Near or below the simulated amounts of O*, DFT's layers rebuild the face or react, so their saturation is unsure, and a real face may go on reacting.", "rev-vdW-DF2": 523.0, "r²SCAN+rVV10": 523.0, "optB88-vdW": 523.0}, {"member": "Cu(hfac)(cod)", "note": "Perhaps lower in rev-vdW-DF2, r²SCAN+rVV10, optB88-vdW and RPBE. As the precursor lands, a ligand already lets go of much of its hold on the metal, so its binding includes that, and its first barriers aren't those of the whole molecule. Whether a search finds such a form is partly chance, and can make similar precursors' binding differ by over 2 eV. The precursor's carbon has no sink in the model's main runs, so any that stays shuts the face, and limits the growth by assumption. A lack of deposition by the precursor alone, or a window's upper end, is therefore no sign that it's stable. In the other limit, if its carbon can also become graphite with no barrier, which may be too easy, the precursor alone still stops up to 650 °C in rev-vdW-DF2. Other residues, or fragments that don't reach bare C, can still shut the face, so that is no sign of stability either. Near or below the simulated amounts of F* and O*, DFT's layers rebuild the face or react, so their saturation is unsure, and a real face may go on reacting.", "rev-vdW-DF2": 323.0, "r²SCAN+rVV10": 323.0, "optB88-vdW": 323.0, "RPBE": 323.0}, {"member": "Cu(hfac)(vtms)", "note": "Perhaps lower in rev-vdW-DF2, r²SCAN+rVV10, optB88-vdW and RPBE. As the precursor lands, a ligand already lets go of much of its hold on the metal, so its binding includes that, and its first barriers aren't those of the whole molecule. Whether a search finds such a form is partly chance, and can make similar precursors' binding differ by over 2 eV. The precursor's carbon has no sink in the model's main runs, so any that stays shuts the face, and limits the growth by assumption. A lack of deposition by the precursor alone, or a window's upper end, is therefore no sign that it's stable. In the other limit, if its carbon can also become graphite with no barrier, which may be too easy, the precursor alone still stops up to 650 °C in rev-vdW-DF2. Other residues, or fragments that don't reach bare C, can still shut the face, so that is no sign of stability either. Near or below the simulated amounts of F* and O*, DFT's layers rebuild the face or react, so their saturation is unsure, and a real face may go on reacting.", "rev-vdW-DF2": 323.0, "r²SCAN+rVV10": 323.0, "optB88-vdW": 323.0, "RPBE": 323.0}, {"member": "Cu(hfac)2", "note": "Perhaps lower in rev-vdW-DF2, r²SCAN+rVV10, optB88-vdW and RPBE. As the precursor lands, a ligand already lets go of much of its hold on the metal, so its binding includes that, and its first barriers aren't those of the whole molecule. Whether a search finds such a form is partly chance, and can make similar precursors' binding differ by over 2 eV. The precursor's carbon has no sink in the model's main runs, so any that stays shuts the face, and limits the growth by assumption. A lack of deposition by the precursor alone, or a window's upper end, is therefore no sign that it's stable. In the other limit, if its carbon can also become graphite with no barrier, which may be too easy, the precursor alone still stops up to 650 °C in rev-vdW-DF2. Other residues, or fragments that don't reach bare C, can still shut the face, so that is no sign of stability either. Near or below the simulated amounts of F* and O*, DFT's layers rebuild the face or react, so their saturation is unsure, and a real face may go on reacting.", "rev-vdW-DF2": 323.0, "r²SCAN+rVV10": 323.0, "optB88-vdW": 323.0, "RPBE": 323.0}, {"member": "[Cu(Me-amd)]2", "note": "None up to 923 K in RPBE. With shared crowding, 498 K. Any metal from the precursor by itself grows at this compound face's rates, though it would soon cover the face, so such growth may be false. As the precursor lands, a ligand already lets go of much of its hold on the metal, so its binding includes that, and its first barriers aren't those of the whole molecule. Whether a search finds such a form is partly chance, and can make similar precursors' binding differ by over 2 eV. The precursor's carbon has no sink in the model's main runs, so any that stays shuts the face, and limits the growth by assumption. A lack of deposition by the precursor alone, or a window's upper end, is therefore no sign that it's stable. In the other limit, if its carbon can also become graphite with no barrier, which may be too easy, the precursor alone first goes on depositing at 225 °C in rev-vdW-DF2. Only bare C atoms and chains become graphite, so any other fragments can jam the face, and delay that by over 100 K.", "rev-vdW-DF2": 523.0, "r²SCAN+rVV10": 573.0, "optB88-vdW": 498.0}, {"member": "[Cu(iPr-amd)]2", "note": "Any metal from the precursor by itself grows at this compound face's rates, though it would soon cover the face, so such growth may be false. As the precursor lands, a ligand already lets go of much of its hold on the metal, so its binding includes that, and its first barriers aren't those of the whole molecule. Whether a search finds such a form is partly chance, and can make similar precursors' binding differ by over 2 eV. The precursor's carbon has no sink in the model's main runs, so any that stays shuts the face, and limits the growth by assumption. A lack of deposition by the precursor alone, or a window's upper end, is therefore no sign that it's stable. In the other limit, if its carbon can also become graphite with no barrier, which may be too easy, the precursor alone first goes on depositing at 525 °C in rev-vdW-DF2. Only bare C atoms and chains become graphite, so any other fragments can jam the face, and delay that by over 100 K.", "rev-vdW-DF2": 373.0, "r²SCAN+rVV10": 373.0, "optB88-vdW": 348.0, "RPBE": 498.0}], "agreement": {"margin": 25.0, "all methods but RPBE": {"on_each_member's_sign": {"agree": 9, "disagree": 0}, "on_each_pair's_order": {"agree": 20, "disagree": 0, "too_close_to_tell": 16}}, "all methods": {"on_each_member's_sign": {"agree": 9, "disagree": 0}, "on_each_pair's_order": {"agree": 19, "disagree": 1, "too_close_to_tell": 16}}, "r²SCAN+rVV10 against rev-vdW-DF2": {"on_each_member's_sign": {"agree": 9, "disagree": 0}, "on_each_pair's_order": {"agree": 25, "disagree": 0, "too_close_to_tell": 11}, "mean_difference": 8.33, "mean_absolute_difference_as_percent_of_the_mean_size": 2.2, "mean_absolute_difference_in_changes_between_members_as_percent_of_their_mean_size": 16.2}, "optB88-vdW against rev-vdW-DF2": {"on_each_member's_sign": {"agree": 9, "disagree": 0}, "on_each_pair's_order": {"agree": 20, "disagree": 0, "too_close_to_tell": 16}, "mean_difference": -5.56, "mean_absolute_difference_as_percent_of_the_mean_size": 1.4, "mean_absolute_difference_in_changes_between_members_as_percent_of_their_mean_size": 10.3}, "RPBE against rev-vdW-DF2": {"on_each_member's_sign": {"agree": 7, "disagree": 0}, "on_each_pair's_order": {"agree": 10, "disagree": 1, "too_close_to_tell": 10}, "mean_difference": 17.9, "mean_absolute_difference_as_percent_of_the_mean_size": 5.1, "mean_absolute_difference_in_changes_between_members_as_percent_of_their_mean_size": 78.9}}}, {"quantity": "the lowest temperature at which the precursor by itself goes on depositing if its carbon can also become graphite with no barrier, in K", "methods_and_checks": ["Our own mean-field simulations of thermal ALD on one face of the film, every 25 °C from 50 to 650 °C, with rate constants from plane-wave DFT: rev-vdW-DF2's structures and vibrations, and each functional's single points. Doses are 10 Pa of the precursor for 2 s and 100 Pa of each co-reactant for 10 s. optB88-vdW is close kin to rev-vdW-DF2, and RPBE has no dispersion, which can give a molecule a false barrier to landing. The model has only the film's own surface and buries free carbon only where a quantity says so, so it can miss the decomposition that ends a real window. It assumes that by-products never return, so that an uphill cycle can run, that a dose of Si or B limits itself, and that just one layer of a compound film can react in a cycle, and mixes freely. It also assumes that H and a co-reactant's own species don't crowd the precursor's, though in DFT's layers they do. Many windows rest on that, so a note gives rev-vdW-DF2's value with shared crowding where it differs. Each cycle has its own list of steps, whose choice can change a carbon-bearing precursor's growth hundreds of times, and decide whether there is any. A full layer can jam, since a step's products need their whole size in it, which can give a false lack of growth. Growth can be very sensitive to those sizes: making one residue 7% smaller cut one cycle's a hundredfold, and giving fragments that differ only in H their own sizes, in place of one, moved some onsets by over 200 K, in several functionals alike. Growth counts as the film's where it's near its composition, the precursor doesn't go on depositing with its residues, and no one foreign solid stays favoured, with over one atom a nm² of its foreign elements on the face, through all the doses (in unlimited growth, the precursor's) of the last cycle, or of most of the last ones where they swing. One usually is after some dose, so a real film may be impure. Growth doesn't count as self-limited where a longer dose of the precursor, or of a co-reactant with Al or Zn, was found to raise the deposit steeply, to several layers. All four functionals put every checked deposition from a halide, a carbonyl or RuO4 too far uphill, by about half of its enthalpy's mean size, so a lack of growth, or etching, may be false even where they agree. This model missed our pass mark against published processes (70% of each outcome right, and temperatures within 50 K, better than guessing their median and 75% in order). So did an earlier version, whose cases guided its changes. It ran at its own doses, on flat faces, and is fitted to no case, but wasn't built blind to any. Growth counted, self-limited or not, at any temperature that the paper tried, unless one foreign solid stayed favoured. The figures are rev-vdW-DF2's. Its new cases are too few for a pass. Of 6 processes that grew the metal, it grew it in 3, but all of those are just old cases with one more dose. In 6 that grew an oxide or a nitride, it grew no metal, but nothing else either. For 7 precursors, its temperatures of decomposition were a mean 219 K from the published ones (42% of the absolute temperature; +162 K with its sign), or 120 K (23%; +40 K) if their carbon can become graphite, against 85 K for guessing their median. Many of the published ones are only upper bounds, and one is disputed. On the old cases, which are no test of the changes, it grew the metal in 19 of the 24 that did (RPBE in 4, and rev-vdW-DF2 in 2 if every adsorbate crowds every other), and wrongly in 3 of the 11 that didn't. It was off by 78 K (16%; +58 K) in 18 lowest reported temperatures of growth, against 47 K for guessing, and by 267 K (50%; +255 K) in 8 of decomposition, or 126 K (24%; +37 K) with graphite, against 86 K. Temperatures outside 50 to 650 °C count as those ends, and without graphite 9 of the 15 precursors didn't decompose below 650 °C. Most of the processes that grew the metal burn the ligands of Ru, Rh or Ir, and none confirms the model's growth from a chloride, or of a silicide or an aluminide. The model also missed our pass mark on published processes for Co, Cu, Ni, Pt, W and four nitrides, with no silicide or aluminide among them. They were listed beforehand, but the model was then changed after runs on closely related cycles, and a few weren't calculated. In rev-vdW-DF2 it grew the metal in 13 of 15 that did (7 if every adsorbate crowds every other, and 4 in RPBE), though two of those were only a Cu precursor's own decomposition. The count stayed at 13 until more of nitrogen's steps were added, which made it 14, but that came after these results had been seen, so the gain is no test. It grew the metal in just 2 of 12 more that had been set aside as poorer tests. It grew a conducting nitride in 2 of 10 that did, and only from 450 °C. Of 28 that gave an oxide, another nitride or nothing, it wrongly grew the conductor in 11 (4 with that crowding), and nothing in 14. With O₂ or O₃ as the only co-reactant, all 12 processes of Co, Cu, Ni and W really gave oxides, but it gave the metal in 7. It was off by a mean 122 K (23% of the absolute temperature; +89 K with its sign) in 11 lowest reported temperatures of growth, most of all on the nitrides, against 79 K for guessing their median. In 11 temperatures of decomposition, many only bounds and none on Cu or Ni, it was off by 264 K (51%; +264 K), or 135 K (26%; +84 K) with graphite, against 66 K. Those figures count as 650 °C the 2 that didn't grow below that, and the 7 that didn't decompose (1 with graphite)."], "members": [{"member": "Cu(P(CH3)3)(acac)", "note": "No temperature can be given in rev-vdW-DF2, r²SCAN+rVV10, optB88-vdW and RPBE. Any metal from the precursor by itself grows at this compound face's rates, though it would soon cover the face, so such growth may be false. The precursor's carbon has no sink in the model's main runs, so any that stays shuts the face, and limits the growth by assumption. A lack of deposition by the precursor alone, or a window's upper end, is therefore no sign that it's stable. In the other limit, if its carbon can also become graphite with no barrier, which may be too easy, the precursor alone still stops up to 650 °C in rev-vdW-DF2. Other residues, or fragments that don't reach bare C, can still shut the face, so that is no sign of stability either. Near or below the simulated amounts of O*, DFT's layers rebuild the face or react, so their saturation is unsure, and a real face may go on reacting."}, {"member": "Cu(P(CH3)3)Cp", "note": "With shared crowding, 773 K. As the precursor lands, a ligand already lets go of much of its hold on the metal, so its binding includes that, and its first barriers aren't those of the whole molecule. Whether a search finds such a form is partly chance, and can make similar precursors' binding differ by over 2 eV. The precursor's carbon has no sink in the model's main runs, so any that stays shuts the face, and limits the growth by assumption. A lack of deposition by the precursor alone, or a window's upper end, is therefore no sign that it's stable. In the other limit, if its carbon can also become graphite with no barrier, which may be too easy, the precursor alone first goes on depositing at 475 °C in rev-vdW-DF2. Only bare C atoms and chains become graphite, so any other fragments can jam the face, and delay that by over 100 K.", "rev-vdW-DF2": 748.0, "r²SCAN+rVV10": 773.0, "optB88-vdW": 748.0, "RPBE": 798.0}, {"member": "Cu(acac)2", "note": "No temperature can be given in rev-vdW-DF2, r²SCAN+rVV10, optB88-vdW and RPBE. Any metal from the precursor by itself grows at this compound face's rates, though it would soon cover the face, so such growth may be false. As the precursor lands, a ligand already lets go of much of its hold on the metal, so its binding includes that, and its first barriers aren't those of the whole molecule. Whether a search finds such a form is partly chance, and can make similar precursors' binding differ by over 2 eV. The precursor's carbon has no sink in the model's main runs, so any that stays shuts the face, and limits the growth by assumption. A lack of deposition by the precursor alone, or a window's upper end, is therefore no sign that it's stable. In the other limit, if its carbon can also become graphite with no barrier, which may be too easy, the precursor alone still stops up to 650 °C in rev-vdW-DF2. Other residues, or fragments that don't reach bare C, can still shut the face, so that is no sign of stability either. Near or below the simulated amounts of O*, DFT's layers rebuild the face or react, so their saturation is unsure, and a real face may go on reacting."}, {"member": "Cu(dmap)2", "note": "With shared crowding, 548 K. Any metal from the precursor by itself grows at this compound face's rates, though it would soon cover the face, so such growth may be false. As the precursor lands, a ligand already lets go of much of its hold on the metal, so its binding includes that, and its first barriers aren't those of the whole molecule. Whether a search finds such a form is partly chance, and can make similar precursors' binding differ by over 2 eV. The precursor's carbon has no sink in the model's main runs, so any that stays shuts the face, and limits the growth by assumption. A lack of deposition by the precursor alone, or a window's upper end, is therefore no sign that it's stable. In the other limit, if its carbon can also become graphite with no barrier, which may be too easy, the precursor alone first goes on depositing at 175 °C in rev-vdW-DF2. Only bare C atoms and chains become graphite, so any other fragments can jam the face, and delay that by over 100 K. Near or below the simulated amounts of O*, DFT's layers rebuild the face or react, so their saturation is unsure, and a real face may go on reacting.", "rev-vdW-DF2": 448.0, "r²SCAN+rVV10": 473.0, "optB88-vdW": 473.0, "RPBE": 473.0}, {"member": "Cu(hfac)(cod)", "note": "No temperature can be given in rev-vdW-DF2, r²SCAN+rVV10, optB88-vdW and RPBE. As the precursor lands, a ligand already lets go of much of its hold on the metal, so its binding includes that, and its first barriers aren't those of the whole molecule. Whether a search finds such a form is partly chance, and can make similar precursors' binding differ by over 2 eV. The precursor's carbon has no sink in the model's main runs, so any that stays shuts the face, and limits the growth by assumption. A lack of deposition by the precursor alone, or a window's upper end, is therefore no sign that it's stable. In the other limit, if its carbon can also become graphite with no barrier, which may be too easy, the precursor alone still stops up to 650 °C in rev-vdW-DF2. Other residues, or fragments that don't reach bare C, can still shut the face, so that is no sign of stability either. Near or below the simulated amounts of F* and O*, DFT's layers rebuild the face or react, so their saturation is unsure, and a real face may go on reacting."}, {"member": "Cu(hfac)(vtms)", "note": "No temperature can be given in rev-vdW-DF2, r²SCAN+rVV10, optB88-vdW and RPBE. As the precursor lands, a ligand already lets go of much of its hold on the metal, so its binding includes that, and its first barriers aren't those of the whole molecule. Whether a search finds such a form is partly chance, and can make similar precursors' binding differ by over 2 eV. The precursor's carbon has no sink in the model's main runs, so any that stays shuts the face, and limits the growth by assumption. A lack of deposition by the precursor alone, or a window's upper end, is therefore no sign that it's stable. In the other limit, if its carbon can also become graphite with no barrier, which may be too easy, the precursor alone still stops up to 650 °C in rev-vdW-DF2. Other residues, or fragments that don't reach bare C, can still shut the face, so that is no sign of stability either. Near or below the simulated amounts of F* and O*, DFT's layers rebuild the face or react, so their saturation is unsure, and a real face may go on reacting."}, {"member": "Cu(hfac)2", "note": "No temperature can be given in rev-vdW-DF2, r²SCAN+rVV10, optB88-vdW and RPBE. As the precursor lands, a ligand already lets go of much of its hold on the metal, so its binding includes that, and its first barriers aren't those of the whole molecule. Whether a search finds such a form is partly chance, and can make similar precursors' binding differ by over 2 eV. The precursor's carbon has no sink in the model's main runs, so any that stays shuts the face, and limits the growth by assumption. A lack of deposition by the precursor alone, or a window's upper end, is therefore no sign that it's stable. In the other limit, if its carbon can also become graphite with no barrier, which may be too easy, the precursor alone still stops up to 650 °C in rev-vdW-DF2. Other residues, or fragments that don't reach bare C, can still shut the face, so that is no sign of stability either. Near or below the simulated amounts of F* and O*, DFT's layers rebuild the face or react, so their saturation is unsure, and a real face may go on reacting."}, {"member": "[Cu(Me-amd)]2", "note": "Any metal from the precursor by itself grows at this compound face's rates, though it would soon cover the face, so such growth may be false. As the precursor lands, a ligand already lets go of much of its hold on the metal, so its binding includes that, and its first barriers aren't those of the whole molecule. Whether a search finds such a form is partly chance, and can make similar precursors' binding differ by over 2 eV. The precursor's carbon has no sink in the model's main runs, so any that stays shuts the face, and limits the growth by assumption. A lack of deposition by the precursor alone, or a window's upper end, is therefore no sign that it's stable. In the other limit, if its carbon can also become graphite with no barrier, which may be too easy, the precursor alone first goes on depositing at 225 °C in rev-vdW-DF2. Only bare C atoms and chains become graphite, so any other fragments can jam the face, and delay that by over 100 K.", "rev-vdW-DF2": 498.0, "r²SCAN+rVV10": 548.0, "optB88-vdW": 498.0, "RPBE": 523.0}, {"member": "[Cu(iPr-amd)]2", "note": "With shared crowding, 823 K. Any metal from the precursor by itself grows at this compound face's rates, though it would soon cover the face, so such growth may be false. As the precursor lands, a ligand already lets go of much of its hold on the metal, so its binding includes that, and its first barriers aren't those of the whole molecule. Whether a search finds such a form is partly chance, and can make similar precursors' binding differ by over 2 eV. The precursor's carbon has no sink in the model's main runs, so any that stays shuts the face, and limits the growth by assumption. A lack of deposition by the precursor alone, or a window's upper end, is therefore no sign that it's stable. In the other limit, if its carbon can also become graphite with no barrier, which may be too easy, the precursor alone first goes on depositing at 525 °C in rev-vdW-DF2. Only bare C atoms and chains become graphite, so any other fragments can jam the face, and delay that by over 100 K.", "rev-vdW-DF2": 798.0, "r²SCAN+rVV10": 823.0, "optB88-vdW": 773.0, "RPBE": 723.0}], "agreement": {"margin": 25.0, "all methods but RPBE": {"on_each_member's_sign": {"agree": 4, "disagree": 0}, "on_each_pair's_order": {"agree": 4, "disagree": 0, "too_close_to_tell": 2}}, "all methods": {"on_each_member's_sign": {"agree": 4, "disagree": 0}, "on_each_pair's_order": {"agree": 4, "disagree": 1, "too_close_to_tell": 1}}, "r²SCAN+rVV10 against rev-vdW-DF2": {"on_each_member's_sign": {"agree": 4, "disagree": 0}, "on_each_pair's_order": {"agree": 6, "disagree": 0}, "mean_difference": 31.2, "mean_absolute_difference_as_percent_of_the_mean_size": 5.0, "mean_absolute_difference_in_changes_between_members_as_percent_of_their_mean_size": 5.8}, "optB88-vdW against rev-vdW-DF2": {"on_each_member's_sign": {"agree": 4, "disagree": 0}, "on_each_pair's_order": {"agree": 4, "disagree": 0, "too_close_to_tell": 2}, "mean_difference": 0.0, "mean_absolute_difference_as_percent_of_the_mean_size": 2.0, "mean_absolute_difference_in_changes_between_members_as_percent_of_their_mean_size": 11.5}, "RPBE against rev-vdW-DF2": {"on_each_member's_sign": {"agree": 4, "disagree": 0}, "on_each_pair's_order": {"agree": 5, "disagree": 1}, "mean_difference": 6.25, "mean_absolute_difference_as_percent_of_the_mean_size": 7.0, "mean_absolute_difference_in_changes_between_members_as_percent_of_their_mean_size": 28.8}}}, {"quantity": "the width of the film's window of self-limited growth up to 400 °C, in K (25 for each temperature in it)", "methods_and_checks": ["Our own mean-field simulations of thermal ALD on one face of the film, every 25 °C from 50 to 650 °C, with rate constants from plane-wave DFT: rev-vdW-DF2's structures and vibrations, and each functional's single points. Doses are 10 Pa of the precursor for 2 s and 100 Pa of each co-reactant for 10 s. optB88-vdW is close kin to rev-vdW-DF2, and RPBE has no dispersion, which can give a molecule a false barrier to landing. The model has only the film's own surface and buries free carbon only where a quantity says so, so it can miss the decomposition that ends a real window. It assumes that by-products never return, so that an uphill cycle can run, that a dose of Si or B limits itself, and that just one layer of a compound film can react in a cycle, and mixes freely. It also assumes that H and a co-reactant's own species don't crowd the precursor's, though in DFT's layers they do. Many windows rest on that, so a note gives rev-vdW-DF2's value with shared crowding where it differs. Each cycle has its own list of steps, whose choice can change a carbon-bearing precursor's growth hundreds of times, and decide whether there is any. A full layer can jam, since a step's products need their whole size in it, which can give a false lack of growth. Growth can be very sensitive to those sizes: making one residue 7% smaller cut one cycle's a hundredfold, and giving fragments that differ only in H their own sizes, in place of one, moved some onsets by over 200 K, in several functionals alike. Growth counts as the film's where it's near its composition, the precursor doesn't go on depositing with its residues, and no one foreign solid stays favoured, with over one atom a nm² of its foreign elements on the face, through all the doses (in unlimited growth, the precursor's) of the last cycle, or of most of the last ones where they swing. One usually is after some dose, so a real film may be impure. Growth doesn't count as self-limited where a longer dose of the precursor, or of a co-reactant with Al or Zn, was found to raise the deposit steeply, to several layers. All four functionals put every checked deposition from a halide, a carbonyl or RuO4 too far uphill, by about half of its enthalpy's mean size, so a lack of growth, or etching, may be false even where they agree. This model missed our pass mark against published processes (70% of each outcome right, and temperatures within 50 K, better than guessing their median and 75% in order). So did an earlier version, whose cases guided its changes. It ran at its own doses, on flat faces, and is fitted to no case, but wasn't built blind to any. Growth counted, self-limited or not, at any temperature that the paper tried, unless one foreign solid stayed favoured. The figures are rev-vdW-DF2's. Its new cases are too few for a pass. Of 6 processes that grew the metal, it grew it in 3, but all of those are just old cases with one more dose. In 6 that grew an oxide or a nitride, it grew no metal, but nothing else either. For 7 precursors, its temperatures of decomposition were a mean 219 K from the published ones (42% of the absolute temperature; +162 K with its sign), or 120 K (23%; +40 K) if their carbon can become graphite, against 85 K for guessing their median. Many of the published ones are only upper bounds, and one is disputed. On the old cases, which are no test of the changes, it grew the metal in 19 of the 24 that did (RPBE in 4, and rev-vdW-DF2 in 2 if every adsorbate crowds every other), and wrongly in 3 of the 11 that didn't. It was off by 78 K (16%; +58 K) in 18 lowest reported temperatures of growth, against 47 K for guessing, and by 267 K (50%; +255 K) in 8 of decomposition, or 126 K (24%; +37 K) with graphite, against 86 K. Temperatures outside 50 to 650 °C count as those ends, and without graphite 9 of the 15 precursors didn't decompose below 650 °C. Most of the processes that grew the metal burn the ligands of Ru, Rh or Ir, and none confirms the model's growth from a chloride, or of a silicide or an aluminide. The model also missed our pass mark on published processes for Co, Cu, Ni, Pt, W and four nitrides, with no silicide or aluminide among them. They were listed beforehand, but the model was then changed after runs on closely related cycles, and a few weren't calculated. In rev-vdW-DF2 it grew the metal in 13 of 15 that did (7 if every adsorbate crowds every other, and 4 in RPBE), though two of those were only a Cu precursor's own decomposition. The count stayed at 13 until more of nitrogen's steps were added, which made it 14, but that came after these results had been seen, so the gain is no test. It grew the metal in just 2 of 12 more that had been set aside as poorer tests. It grew a conducting nitride in 2 of 10 that did, and only from 450 °C. Of 28 that gave an oxide, another nitride or nothing, it wrongly grew the conductor in 11 (4 with that crowding), and nothing in 14. With O₂ or O₃ as the only co-reactant, all 12 processes of Co, Cu, Ni and W really gave oxides, but it gave the metal in 7. It was off by a mean 122 K (23% of the absolute temperature; +89 K with its sign) in 11 lowest reported temperatures of growth, most of all on the nitrides, against 79 K for guessing their median. In 11 temperatures of decomposition, many only bounds and none on Cu or Ni, it was off by 264 K (51%; +264 K), or 135 K (26%; +84 K) with graphite, against 66 K. Those figures count as 650 °C the 2 that didn't grow below that, and the 7 that didn't decompose (1 with graphite)."], "members": [{"member": "Cu(P(CH3)3)(acac)", "note": "Any metal from the precursor by itself grows at this compound face's rates, though it would soon cover the face, so such growth may be false. The precursor's carbon has no sink in the model's main runs, so any that stays shuts the face, and limits the growth by assumption. A lack of deposition by the precursor alone, or a window's upper end, is therefore no sign that it's stable. In the other limit, if its carbon can also become graphite with no barrier, which may be too easy, the precursor alone still stops up to 650 °C in rev-vdW-DF2. Other residues, or fragments that don't reach bare C, can still shut the face, so that is no sign of stability either. At 75 °C in optB88-vdW the cycles don't settle, but swing, and their mean is given. Such swings need the model's uniform layer, and may not be real. Near or below the simulated amounts of O*, DFT's layers rebuild the face or react, so their saturation is unsure, and a real face may go on reacting.", "rev-vdW-DF2": 0.0, "r²SCAN+rVV10": 0.0, "optB88-vdW": 0.0, "RPBE": 0.0}, {"member": "Cu(P(CH3)3)Cp", "note": "As the precursor lands, a ligand already lets go of much of its hold on the metal, so its binding includes that, and its first barriers aren't those of the whole molecule. Whether a search finds such a form is partly chance, and can make similar precursors' binding differ by over 2 eV. The precursor's carbon has no sink in the model's main runs, so any that stays shuts the face, and limits the growth by assumption. A lack of deposition by the precursor alone, or a window's upper end, is therefore no sign that it's stable. In the other limit, if its carbon can also become graphite with no barrier, which may be too easy, the precursor alone first goes on depositing at 475 °C in rev-vdW-DF2. Only bare C atoms and chains become graphite, so any other fragments can jam the face, and delay that by over 100 K. In rev-vdW-DF2 at 50 to 400 °C a dose converts or removes nearly all of the main solid in the one layer within reach, so with a deeper reach it might go on.", "rev-vdW-DF2": 0.0, "r²SCAN+rVV10": 0.0, "optB88-vdW": 0.0, "RPBE": 0.0}, {"member": "Cu(acac)2", "note": "Any metal from the precursor by itself grows at this compound face's rates, though it would soon cover the face, so such growth may be false. As the precursor lands, a ligand already lets go of much of its hold on the metal, so its binding includes that, and its first barriers aren't those of the whole molecule. Whether a search finds such a form is partly chance, and can make similar precursors' binding differ by over 2 eV. The precursor's carbon has no sink in the model's main runs, so any that stays shuts the face, and limits the growth by assumption. A lack of deposition by the precursor alone, or a window's upper end, is therefore no sign that it's stable. In the other limit, if its carbon can also become graphite with no barrier, which may be too easy, the precursor alone still stops up to 650 °C in rev-vdW-DF2. Other residues, or fragments that don't reach bare C, can still shut the face, so that is no sign of stability either. Near or below the simulated amounts of O*, DFT's layers rebuild the face or react, so their saturation is unsure, and a real face may go on reacting.", "rev-vdW-DF2": 0.0, "r²SCAN+rVV10": 0.0, "optB88-vdW": 0.0, "RPBE": 0.0}, {"member": "Cu(dmap)2", "note": "Any metal from the precursor by itself grows at this compound face's rates, though it would soon cover the face, so such growth may be false. As the precursor lands, a ligand already lets go of much of its hold on the metal, so its binding includes that, and its first barriers aren't those of the whole molecule. Whether a search finds such a form is partly chance, and can make similar precursors' binding differ by over 2 eV. The precursor's carbon has no sink in the model's main runs, so any that stays shuts the face, and limits the growth by assumption. A lack of deposition by the precursor alone, or a window's upper end, is therefore no sign that it's stable. In the other limit, if its carbon can also become graphite with no barrier, which may be too easy, the precursor alone first goes on depositing at 175 °C in rev-vdW-DF2. Only bare C atoms and chains become graphite, so any other fragments can jam the face, and delay that by over 100 K. At 125 to 150 °C in RPBE the cycles don't settle, but swing, and their mean is given. Such swings need the model's uniform layer, and may not be real. In rev-vdW-DF2 at 250 to 400 °C a dose converts or removes nearly all of the main solid in the one layer within reach, so with a deeper reach it might go on. Near or below the simulated amounts of O*, DFT's layers rebuild the face or react, so their saturation is unsure, and a real face may go on reacting.", "rev-vdW-DF2": 0.0, "r²SCAN+rVV10": 0.0, "optB88-vdW": 0.0, "RPBE": 0.0}, {"member": "Cu(hfac)(cod)", "note": "As the precursor lands, a ligand already lets go of much of its hold on the metal, so its binding includes that, and its first barriers aren't those of the whole molecule. Whether a search finds such a form is partly chance, and can make similar precursors' binding differ by over 2 eV. The precursor's carbon has no sink in the model's main runs, so any that stays shuts the face, and limits the growth by assumption. A lack of deposition by the precursor alone, or a window's upper end, is therefore no sign that it's stable. In the other limit, if its carbon can also become graphite with no barrier, which may be too easy, the precursor alone still stops up to 650 °C in rev-vdW-DF2. Other residues, or fragments that don't reach bare C, can still shut the face, so that is no sign of stability either. No calculated solid limits how fast AlH3 can leave, so that volatility is assumed. Near or below the simulated amounts of F* and O*, DFT's layers rebuild the face or react, so their saturation is unsure, and a real face may go on reacting.", "rev-vdW-DF2": 0.0, "r²SCAN+rVV10": 0.0, "optB88-vdW": 0.0, "RPBE": 0.0}, {"member": "Cu(hfac)(vtms)", "note": "As the precursor lands, a ligand already lets go of much of its hold on the metal, so its binding includes that, and its first barriers aren't those of the whole molecule. Whether a search finds such a form is partly chance, and can make similar precursors' binding differ by over 2 eV. The precursor's carbon has no sink in the model's main runs, so any that stays shuts the face, and limits the growth by assumption. A lack of deposition by the precursor alone, or a window's upper end, is therefore no sign that it's stable. In the other limit, if its carbon can also become graphite with no barrier, which may be too easy, the precursor alone still stops up to 650 °C in rev-vdW-DF2. Other residues, or fragments that don't reach bare C, can still shut the face, so that is no sign of stability either. No calculated solid limits how fast AlH3 can leave, so that volatility is assumed. Near or below the simulated amounts of F* and O*, DFT's layers rebuild the face or react, so their saturation is unsure, and a real face may go on reacting.", "rev-vdW-DF2": 0.0, "r²SCAN+rVV10": 0.0, "optB88-vdW": 0.0, "RPBE": 0.0}, {"member": "Cu(hfac)2", "note": "As the precursor lands, a ligand already lets go of much of its hold on the metal, so its binding includes that, and its first barriers aren't those of the whole molecule. Whether a search finds such a form is partly chance, and can make similar precursors' binding differ by over 2 eV. The precursor's carbon has no sink in the model's main runs, so any that stays shuts the face, and limits the growth by assumption. A lack of deposition by the precursor alone, or a window's upper end, is therefore no sign that it's stable. In the other limit, if its carbon can also become graphite with no barrier, which may be too easy, the precursor alone still stops up to 650 °C in rev-vdW-DF2. Other residues, or fragments that don't reach bare C, can still shut the face, so that is no sign of stability either. No calculated solid limits how fast AlH3 can leave, so that volatility is assumed. Near or below the simulated amounts of F* and O*, DFT's layers rebuild the face or react, so their saturation is unsure, and a real face may go on reacting.", "rev-vdW-DF2": 0.0, "r²SCAN+rVV10": 0.0, "optB88-vdW": 0.0, "RPBE": 0.0}, {"member": "[Cu(Me-amd)]2", "note": "Any metal from the precursor by itself grows at this compound face's rates, though it would soon cover the face, so such growth may be false. As the precursor lands, a ligand already lets go of much of its hold on the metal, so its binding includes that, and its first barriers aren't those of the whole molecule. Whether a search finds such a form is partly chance, and can make similar precursors' binding differ by over 2 eV. The precursor's carbon has no sink in the model's main runs, so any that stays shuts the face, and limits the growth by assumption. A lack of deposition by the precursor alone, or a window's upper end, is therefore no sign that it's stable. In the other limit, if its carbon can also become graphite with no barrier, which may be too easy, the precursor alone first goes on depositing at 225 °C in rev-vdW-DF2. Only bare C atoms and chains become graphite, so any other fragments can jam the face, and delay that by over 100 K. In rev-vdW-DF2 at 350 to 400 °C a dose converts or removes nearly all of the main solid in the one layer within reach, so with a deeper reach it might go on.", "rev-vdW-DF2": 0.0, "r²SCAN+rVV10": 0.0, "optB88-vdW": 0.0, "RPBE": 0.0}, {"member": "[Cu(iPr-amd)]2", "note": "Any metal from the precursor by itself grows at this compound face's rates, though it would soon cover the face, so such growth may be false. As the precursor lands, a ligand already lets go of much of its hold on the metal, so its binding includes that, and its first barriers aren't those of the whole molecule. Whether a search finds such a form is partly chance, and can make similar precursors' binding differ by over 2 eV. The precursor's carbon has no sink in the model's main runs, so any that stays shuts the face, and limits the growth by assumption. A lack of deposition by the precursor alone, or a window's upper end, is therefore no sign that it's stable. In the other limit, if its carbon can also become graphite with no barrier, which may be too easy, the precursor alone first goes on depositing at 525 °C in rev-vdW-DF2. Only bare C atoms and chains become graphite, so any other fragments can jam the face, and delay that by over 100 K. In rev-vdW-DF2 at 400 °C a dose converts or removes nearly all of the main solid in the one layer within reach, so with a deeper reach it might go on.", "rev-vdW-DF2": 0.0, "r²SCAN+rVV10": 0.0, "optB88-vdW": 0.0, "RPBE": 0.0}, {"member": "[CuCl]3", "note": "For this halide the functionals may err downhill. rev-vdW-DF2's enthalpy of 1/4 [CuCl]4(g) → Cu(s) + 1/2 Cl2(g) at 25 °C is 0.72 eV, 28% under ωB97M-V's 1.00 (which uses the metal's measured sublimation), and optB88-vdW's is near it. So their growth, above all by the precursor alone, may be false or begin too cold. Any metal from the precursor by itself grows at this compound face's rates, though it would soon cover the face, so such growth may be false. AlCl3 leaves as fast as its vapour pressure in the model allows at 50 to 100 °C in optB88-vdW. That rate is an upper bound, and the pressure can be several powers of ten off, so any etching, onset or end of growth there is unsure. In rev-vdW-DF2 CuCl's dose is over 10,000 times its vapour pressure at 50 °C, so it would probably just condense there. The model doesn't let it, so any growth there may be false. In rev-vdW-DF2 at 50 to 400 °C a dose converts or removes nearly all of the main solid in the one layer within reach, so with a deeper reach it might go on. Near or below the simulated amounts of Cl*, DFT's layers rebuild the face or react, so their saturation is unsure, and a real face may go on reacting.", "rev-vdW-DF2": 0.0, "r²SCAN+rVV10": 0.0, "optB88-vdW": 0.0, "RPBE": 0.0}, {"member": "[CuI]3", "note": "For this halide the functionals may err downhill. rev-vdW-DF2's enthalpy of 1/4 [CuI]4(g) → Cu(s) + 1/2 I2(g) at 25 °C is 0.16 eV, 62% under ωB97M-V's 0.42 (which uses the metal's measured sublimation), and optB88-vdW's is near it. So their growth, above all by the precursor alone, may be false or begin too cold. Any metal from the precursor by itself grows at this compound face's rates, though it would soon cover the face, so such growth may be false. AlI3 leaves as fast as its vapour pressure in the model allows at 50 to 100 °C in optB88-vdW. That rate is an upper bound, and the pressure can be several powers of ten off, so any etching, onset or end of growth there is unsure. In rev-vdW-DF2 CuI's dose is over 10,000 times its vapour pressure at 50 to 175 °C, so it would probably just condense there. The model doesn't let it, so any growth there may be false. At 75 °C in rev-vdW-DF2 the cycles don't settle, but swing, and their mean is given. Such swings need the model's uniform layer, and may not be real. In rev-vdW-DF2 at 50 to 200 °C a dose converts or removes nearly all of the main solid in the one layer within reach, so with a deeper reach it might go on.", "rev-vdW-DF2": 0.0, "r²SCAN+rVV10": 0.0, "optB88-vdW": 0.0, "RPBE": 0.0}], "agreement": {"margin": 25.0, "all methods but RPBE": {"on_each_member's_sign": {"agree": 0, "disagree": 0, "too_close_to_tell": 11}, "on_each_pair's_order": {"agree": 0, "disagree": 0, "too_close_to_tell": 55}}, "all methods": {"on_each_member's_sign": {"agree": 0, "disagree": 0, "too_close_to_tell": 11}, "on_each_pair's_order": {"agree": 0, "disagree": 0, "too_close_to_tell": 55}}, "r²SCAN+rVV10 against rev-vdW-DF2": {"on_each_member's_sign": {"agree": 0, "disagree": 0, "too_close_to_tell": 11}, "on_each_pair's_order": {"agree": 0, "disagree": 0, "too_close_to_tell": 55}, "mean_difference": 0.0, "mean_absolute_difference_as_percent_of_the_mean_size": null, "mean_absolute_difference_in_changes_between_members_as_percent_of_their_mean_size": null}, "optB88-vdW against rev-vdW-DF2": {"on_each_member's_sign": {"agree": 0, "disagree": 0, "too_close_to_tell": 11}, "on_each_pair's_order": {"agree": 0, "disagree": 0, "too_close_to_tell": 55}, "mean_difference": 0.0, "mean_absolute_difference_as_percent_of_the_mean_size": null, "mean_absolute_difference_in_changes_between_members_as_percent_of_their_mean_size": null}, "RPBE against rev-vdW-DF2": {"on_each_member's_sign": {"agree": 0, "disagree": 0, "too_close_to_tell": 11}, "on_each_pair's_order": {"agree": 0, "disagree": 0, "too_close_to_tell": 55}, "mean_difference": 0.0, "mean_absolute_difference_as_percent_of_the_mean_size": null, "mean_absolute_difference_in_changes_between_members_as_percent_of_their_mean_size": null}}}]}